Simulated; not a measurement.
{"reaction": "MoO2I2 + HI → MoO(OH)I3", "what": "Addition in the gas: the H–I bond of HI adds across Mo=O, with I going to Mo.", "about": "One reaction of two uncharged molecules in the gas. The first is a precursor for atomic layer or chemical vapour deposition, a fragment of one or the product of its earlier exchanges, and the other a co-reactant, etchant, by-product or radical that it may meet. Such reactions run where doses overlap, and are only analogues of those on a surface. The reaction was listed by rule, so the same pair may react faster in another way, and its molecules may never have been made. Each is taken as a monomer, though some, such as BH3 and many of Al's, dimerise. Formulas show which atoms are joined, and no multiple bonds.", "method": {"program": "PySCF 2.15.1, in Gaussian basis sets with density fitting. Elements beyond Kr have scalar-relativistic core potentials, and lighter ones no relativity.", "search": "The learned potential OrbMol-v2 searched each molecule's shapes, conformers and spins. It sought the path from random guesses with the bonds half made, and by drawing the free molecules together, and followed each saddle down on both sides. Isomers of one complex are taken to interconvert freely.", "structures": "The lowest few forms of each molecule and the lowest path's saddles were relaxed in ωB97X-D3(BJ), in def2-TZVP with def2-SVP on C and H. So were that path's intermediates, and the reactants' complex and the deepest one where the potential binds them by over 34 kJ/mol, in one whole spin. That functional also gave the harmonic vibrations (by finite differences), the dipoles, the Mayer bond orders and the Hirshfeld charges, whose free atoms are spherical, spin-restricted Hartree–Fock ones.", "energies": "Single points on those structures in def2-TZVPD, with no counterpoise correction. ωB97M-V is the main method, and each molecule has the spin that is lowest in it. Open shells are unrestricted, and so is a singlet saddle, pair's complex or molecule with a partly filled d shell, where ωB97X-D3(BJ) finds that lower. Those states were tested for stability only in that functional, from which the others start. The d⁰ molecules of Cr, Ru and Os were tested too, unless a doubt says otherwise, but are taken as open shells only where all four functionals prefer that by 8 kJ/mol or more, since exact exchange favours it. Other singlet molecules are restricted and untested. r²SCAN has no exact exchange, and usually puts barriers too low. Spin–orbit coupling is left out, but for the levels of free O, OH and halogen atoms, which are from separate first-order PBE0 runs in our DFT code.", "CCSD(T)": "On restricted Hartree–Fock orbitals with a frozen core, in def2-TZVPP, plus MP2's change on going to def2-QZVPP. It isn't extrapolated to a complete basis. Transition metals' outer s and p shells, and the d shells of Ga to Br and In to I, are correlated in these valence bases with no counterpoise correction, which overbinds their saddles and complexes (by up to 26 kJ/mol, or 39%, in a few tests in MP2).", "thermal_terms": "Ideal gases at 1 bar, of rigid rotors with unscaled harmonic vibrations, each in one conformer. The entropy of modes under about 100 cm⁻¹ is damped by Grimme's formula. All the methods share these terms.", "rates": "Transition-state theory from the free reactants over each saddle, with Eckart's tunnelling. That is in series with their meeting, as hard spheres 5 Å across, and with the products' parting, by detailed balance with such a meeting (or for a single product, with its falling apart at kT/h). They're forward rates, in the limit of high pressure, with any complex in a steady state. An error of 10 kJ/mol changes one eightfold at 300 °C. The shared entropies' error can be tenfold too, and isn't in the spread."}, "known_errors": ["Against measurements on small molecules, ωB97M-V missed three of our five marks. Its reaction enthalpies are off by 7 kJ/mol on average (8%) in 27 cases with no transition metal, which passed, and by 20 (24%) in 14 with one, which missed. Its 16 rates of abstraction are off threefold on average, which passed. Its 12 other rates are off twentyfold, and their changes between like cases by 106%, which missed. The worst are its only two of transition metals: Ti(NMe2)4 with NH3 is ten million times too slow, for no known reason, and Fe(CO)4 with H2, which changes spin, 20,000 times too fast. Its 20 activation energies are off by 7 kJ/mol (42%), which missed. In that order CCSD(T), which lacks that Ti case, is off by 6%, 16%, elevenfold, eightfold and 21%. Four more cases have no calculated rate. Nearly all the rates are of silanes and germanes, and none is of Mo, W, Ru, Rh or Ir, nor of an exchange between centres, a silylation, an addition to an oxo or a transfer of O.", "In 47 random cases with a rate, most of them small, a separate search from other random starts gave one over ten times higher in 1 (2%), by 300,000 times, and over ten times lower in 2.", "DFT refines only the potential's lowest saddle for a stage, unless that fails. "], "molecules": {"MoO2I2": {"spin": "singlet", "charges_e": ["Mo +0.75"], "dipole_D": 1.74, "symmetry_number": 2}, "HI": {"spin": "singlet", "reacting_bonds": ["H–I 1.61 Å, order 0.99"], "dipole_D": 0.51, "symmetry_number": 1}, "MoO(OH)I3": {"spin": "singlet", "reacting_bonds": ["Mo–I 2.63 Å, order 1.20", "H–O 0.97 Å, order 0.93"], "charges_e": ["Mo +0.70"], "dipole_D": 1.87, "symmetry_number": 1}}, "the_parted_bond_in_the_product": "H–I 4.83 Å, order 0.00", "reaction_enthalpy_at_298_K_kJ_mol": {"ωB97M-V": 7.5, "PW6B95-D3(BJ)": -6.5, "PBE0-D3(BJ)": -7.8, "r²SCAN-D4": 1.6, "CCSD(T)": 9.9, "range": "17.7 kJ/mol, of values near zero", "signs": "differ"}, "of_which_zero_point_kJ_mol": 14.7, "reaction_entropy_at_298_K_J_mol_K": -138.4, "ωB97M-V_reaction_free_energy_at_1_bar_kJ_mol": {"100 °C": 59.5, "200 °C": 73.9, "300 °C": 88.1, "400 °C": 102.3}, "paths": [{"whole_spin": "singlet", "tries": 192, "path": "The lowest found. A lower one may exist.", "stages": [{"saddle_between": "the reactants' complex and the product, by descents in DFT", "imaginary_mode_cm-1": "1181i", "enthalpy_over_the_free_reactants_at_298_K_kJ_mol": {"ωB97M-V": 62.8, "PW6B95-D3(BJ)": 48.2, "PBE0-D3(BJ)": 40.6, "r²SCAN-D4": 41.1, "CCSD(T)": 57.4, "range": "22.2 kJ/mol, 44% of their mean size", "signs": "agree"}, "of_which_zero_point_kJ_mol": -0.9, "entropy_at_298_K_J_mol_K": -149.5, "parting": ["H–I 1.89 Å, order 0.52"], "forming": ["Mo–I 3.21 Å, order 0.48", "H–O 1.22 Å, order 0.41"], "charge_on_the_first_reactants_atoms_e": 0.15, "structure_Å": "Mo 0.00 0.00 0.00; I -0.52 1.55 -1.96; I -1.50 -2.05 0.28; O 1.37 -0.72 -0.56; O 0.48 0.79 1.48; I -2.44 1.54 1.39; H -0.61 1.26 1.76"}]}], "rates": {"°C": [100, 200, 300, 400], "log10_rate_constant_cm3_per_molecule_and_s": {"ωB97M-V": [-22.7, -20.9, -19.7, -18.8], "PW6B95-D3(BJ)": [-20.6, -19.3, -18.3, -17.6], "PBE0-D3(BJ)": [-19.6, -18.4, -17.6, -17.0], "r²SCAN-D4": [-19.6, -18.5, -17.7, -17.1], "CCSD(T)": [-21.9, -20.3, -19.2, -18.3], "range": [3.1, 2.5, 2.1, 1.8]}, "ωB97M-V_log10_chance_per_collision": [-13.0, -11.3, -10.1, -9.3], "ωB97M-V_limited_at_300_°C_by": "a saddle", "ωB97M-V_tunnelling_factor_at_the_highest_saddle": [2.7, 1.8, 1.5, 1.3]}, "doubts": ["A single product has to lose its energy in collisions, so at a reactor's low pressure the rate can be far lower, or the product may fall apart in another way.", "Some of these results are doubtful; see the notes after them."], "notes_on_the_results": {"doubts": ["On the potential the singlet saddle's descent towards the products stops in a strained form, about 41 kJ/mol over them. The way between the two wasn't sought, so the barrier may be higher."]}, "run_times": ["search over shapes, conformers and spins, with the learned potential OrbMol-v2, 3 runs (2 to 7 atoms): 7 to 33 s each on 4 vCPUs (AMD EPYC, Intel Xeon).", "ωB97X-D3(BJ) relaxations and vibrations, and single points in four functionals, in PySCF, 2 runs (5 to 7 atoms): 438 to 1,167 s each on 8 vCPUs (AMD EPYC, Intel Xeon).", "ωB97X-D3(BJ) relaxations and vibrations, and single points in four functionals, in PySCF (2 atoms): 11 s on 4 vCPUs (AMD EPYC).", "search for a reaction's path, with the learned potential OrbMol-v2, 2 runs (7 atoms): 98 to 275 s each on 16 vCPUs (AMD EPYC).", "ωB97X-D3(BJ) saddle search and vibrations, and single points in four functionals, in PySCF (7 atoms): 1,588 s on 8 vCPUs (AMD EPYC).", "CCSD(T) in a triple-zeta basis, and MP2 in that and a quadruple-zeta one, in PySCF, 2 runs (7 atoms): 2,654 to 3,805 s each on 16 vCPUs (Intel Xeon).", "CCSD(T) in a triple-zeta basis, and MP2 in that and a quadruple-zeta one, in PySCF (5 atoms): 1,362 s on 8 vCPUs (AMD EPYC).", "CCSD(T) in a triple-zeta basis, and MP2 in that and a quadruple-zeta one, in PySCF (2 atoms): 5 s on 4 vCPUs (AMD EPYC)."]}